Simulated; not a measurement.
{"series": "Pairs of Sc on a site of Ga with a defect between the sites in wurtzite GaN, at the charge -1", "what_changes": "the partner", "about": "These values are gathered from the members' own records, and the series may have further members that aren't given here. A pair of members is compared in the methods that have both. The methods disagree on it if two put it in opposite orders, each by more than any stated margin, and it's otherwise too close to tell if one is within that margin. Signs are counted likewise. A percentage is null where the mean size is within the margin. Agreement between methods doesn't show that they're right.", "quantities": [{"quantity": "the relaxation volume with the Fermi level tied to the valence band's edge, in Å³", "methods_and_checks": ["Plane-wave PAW DFT, from supercells' stresses, with each method on its own lattice. Against measurements, and as a share of their mean size, HSE06 missed the volumes of 12 dopants in Si, Ge, GaAs and diamond by 20% on average, the pressure shifts of 16 levels in Si, Ge, GaAs and InP by 19%, and the traceless dipoles of 6 defects in Si and diamond by 26%, with every clear sign right. Most of those levels' shifts are largely the band's own. No other host was checked, and so no oxide or nitride."], "members": [{"member": "an interstitial F", "HSE06": 13.5, "DD-r²SCAN": 13.4, "r²SCAN": 13.5}, {"member": "an interstitial H", "HSE06": 9.1, "DD-r²SCAN": 9.1, "r²SCAN": 8.9}, {"member": "an interstitial N", "HSE06": 16.5, "DD-r²SCAN": 16.4, "r²SCAN": 16.5}], "agreement": {"margin": 0.7, "all methods": {"on_each_member's_sign": {"agree": 3, "disagree": 0}, "on_each_pair's_order": {"agree": 3, "disagree": 0}}, "DD-r²SCAN against HSE06": {"on_each_member's_sign": {"agree": 3, "disagree": 0}, "on_each_pair's_order": {"agree": 3, "disagree": 0}, "mean_difference": -0.0667, "mean_absolute_difference_as_percent_of_the_mean_size": 0.5, "mean_absolute_difference_in_changes_between_members_as_percent_of_their_mean_size": 1.4}, "r²SCAN against HSE06": {"on_each_member's_sign": {"agree": 3, "disagree": 0}, "on_each_pair's_order": {"agree": 3, "disagree": 0}, "mean_difference": -0.0667, "mean_absolute_difference_as_percent_of_the_mean_size": 0.5, "mean_absolute_difference_in_changes_between_members_as_percent_of_their_mean_size": 2.7}}}]}